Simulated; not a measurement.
{"formula": "LiPd3Ga", "space_group": "Cmcm", "property": "plasma frequency and Fermi velocity", "method": {"name": "r²SCAN", "program": "The DFT code and BoltzTraP2 26.3.1", "known_error": "In our tests on 28 metals, its plasma frequencies missed the measured ones by 13% in the median and were mostly too high, most of all in the magnets Fe and FeSn, at 1.7 and 2.6 times the measured."}, "notes": ["BoltzTraP2 interpolated the bands from 265 irreducible k-points. The sums over the Fermi surface are at 300 K, without spin–orbit coupling. The plasma frequency is Drude's, unscreened. All electrons are taken to have one mean free path λ, which isn't calculated. Correlations that make electrons heavier are left out."], "values": {"plasma_frequency_eV": 5.9, "rms_fermi_velocity_1e5_m_per_s": 8.67, "resistivity_times_mean_free_path_1e-16_ohm_m2": 13.2, "lowest_plasma_frequency_eV": 5.79, "highest_plasma_frequency_eV": 6.1, "resistivity_times_mean_free_path_along_best_axis_1e-16_ohm_m2": 12.4, "resistivity_times_mean_free_path_along_worst_axis_1e-16_ohm_m2": 14.1}, "structure": {"cell": {"a": 4.112, "b": 16.259, "c": 4.116}, "sites": [["Li", "4c", 0, 0.1511, 0.25], ["Pd", "4c", 0, 0.5598, 0.25], ["Pd", "4c", 0, 0.7499, 0.25], ["Pd", "4c", 0, 0.9399, 0.25], ["Ga", "4c", 0, 0.3481, 0.25]], "relaxed_in": "r²SCAN", "starting_structure": "a guess, made by putting other elements into another crystal's structure, and relaxing or resizing it with learned potentials"}, "ground_state": {"method": "r²SCAN", "program": "dft", "energy_above_hull_meV_per_atom": 0, "magnetic_order": "none"}, "notes_on_the_results": {"notes": ["The plasma frequency is 6.10 eV along b, 5.80 along a and 5.79 along c, with a root mean square of 5.90. On their own k-mesh, these sums have 0.24 states per eV and atom at the Fermi level.", "The resistivity times λ is 12.4 × 10⁻¹⁶ Ω m² along b, 13.3 along c and 14.1 along a, with a harmonic mean of 13.2."]}, "run_times": {"this_property": ["r²SCAN single point with band energies, 3 runs (10 atoms, 320 k-points): from 11 s (bands at 265 k-points) to 21 s (bands at 320 k-points) on 16 vCPUs (Intel Xeon), summing to 49 s.", "BoltzTraP2, band interpolation and Boltzmann transport, 2 runs (10 atoms, 7 bands): 14 s (112 irreducible k-points) and 20 s (265 irreducible k-points) on 4 vCPUs (AMD EPYC).", "Together these used 15 vCPU-minutes."]}}